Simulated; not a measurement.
{"series": "Adsorption of the compounds MH3 on hydroxylated α-Al₂O₃(0001), with 15.3 bridging OH per nm²", "what_changes": "the central atom M", "about": "These values are gathered from the members' own records, and the series may have further members that aren't given here. A pair of members is compared in the methods that have both. The methods disagree on it if two put it in opposite orders, each by more than any stated margin, and it's otherwise too close to tell if one is within that margin. Signs are counted likewise. A percentage is null where the mean size is within the margin. Agreement between methods doesn't show that they're right.", "quantities": [{"quantity": "adsorption energy, in eV", "methods_and_checks": ["Plane-wave PAW DFT, with one adsorbate in a periodic slab's cell. A learned potential proposed the poses, r²SCAN+rVV10 relaxed the best, and the other functionals took its lowest structure, which they relaxed again on metals and left as it was elsewhere, so another form may be lower in them. Each value is for the lowest structure found in which the adsorbate stays whole, counted from the clean slab and the free adsorbate, and is negative for binding. A member that reacted in every start, or in effect in its lowest structure, is missing. Reactions weren't searched for and no barrier was calculated, so a member with no remark on a lower product may be only metastable too. Members can also differ in their cell, as each one's coverage shows, and unlike surfaces in their slab's thickness and in how fully they're ended."], "members": [{"member": "BH3", "note": "0.7 per nm²; B bonded to the surface's O at 1.58 Å; counted from the monomer, though its vapour can be largely dimers; its class is unchecked against measurements", "r²SCAN+rVV10": -1.7, "rev-vdW-DF2": -1.63, "RPBE-D3": -1.58, "HSE06-D3": -1.74, "ωB97M-V": -1.62}, {"member": "PH3", "note": "0.7 per nm²; no bond to the surface; its class is unchecked against measurements", "r²SCAN+rVV10": -0.32, "rev-vdW-DF2": -0.3, "RPBE-D3": -0.33, "HSE06-D3": -0.38, "ωB97M-V": -0.33}, {"member": "AsH3", "note": "0.7 per nm²; no bond to the surface; its class is unchecked against measurements", "r²SCAN+rVV10": -0.31, "rev-vdW-DF2": -0.28, "RPBE-D3": -0.34, "HSE06-D3": -0.4, "ωB97M-V": -0.34}, {"member": "SbH3", "note": "0.7 per nm²; no bond to the surface; its class is unchecked against measurements", "r²SCAN+rVV10": -0.41, "rev-vdW-DF2": -0.37, "RPBE-D3": -0.43, "HSE06-D3": -0.54, "ωB97M-V": -0.44}], "agreement": {"margin": 0.05, "all methods": {"on_each_member's_sign": {"agree": 4, "disagree": 0}, "on_each_pair's_order": {"agree": 5, "disagree": 0, "too_close_to_tell": 1}}, "rev-vdW-DF2 against r²SCAN+rVV10": {"on_each_member's_sign": {"agree": 4, "disagree": 0}, "on_each_pair's_order": {"agree": 5, "disagree": 0, "too_close_to_tell": 1}, "mean_difference": 0.04, "mean_absolute_difference_as_percent_of_the_mean_size": 5.8, "mean_absolute_difference_in_changes_between_members_as_percent_of_their_mean_size": 3.8}, "RPBE-D3 against r²SCAN+rVV10": {"on_each_member's_sign": {"agree": 4, "disagree": 0}, "on_each_pair's_order": {"agree": 5, "disagree": 0, "too_close_to_tell": 1}, "mean_difference": 0.015, "mean_absolute_difference_as_percent_of_the_mean_size": 6.6, "mean_absolute_difference_in_changes_between_members_as_percent_of_their_mean_size": 10.8}, "HSE06-D3 against r²SCAN+rVV10": {"on_each_member's_sign": {"agree": 4, "disagree": 0}, "on_each_pair's_order": {"agree": 5, "disagree": 0, "too_close_to_tell": 1}, "mean_difference": -0.08, "mean_absolute_difference_as_percent_of_the_mean_size": 11.7, "mean_absolute_difference_in_changes_between_members_as_percent_of_their_mean_size": 7.0}, "ωB97M-V against r²SCAN+rVV10": {"on_each_member's_sign": {"agree": 4, "disagree": 0}, "on_each_pair's_order": {"agree": 5, "disagree": 0, "too_close_to_tell": 1}, "mean_difference": 0.0025, "mean_absolute_difference_as_percent_of_the_mean_size": 5.5, "mean_absolute_difference_in_changes_between_members_as_percent_of_their_mean_size": 8.2}}}]}